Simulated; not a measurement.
{"material": "P4/nmm NaMgAs(101) on I4/mmm Ba₂ZnN₂(101)", "family": "junctions of semiconductors and insulators", "design": {"substrate": "Ba2ZnN2", "film": "NaMgAs", "fit": 1}, "method": "One abrupt interface between two stoichiometric slabs in vacuum, at 0 K, with the film strained to the substrate. Each crystal was relaxed beforehand in r²SCAN+rVV10 in VASP. The learned potential PET-MAD ranked its faces and endings, and with D3 chose the arrangement, and but for a ferromagnet set the film's thinning and inner displacements and each slab's far face, which DFT holds as they are. r²SCAN+rVV10 in our DFT code (PAW, 480 eV, dipole correction) relaxed up to 6 Å on each side of the interface, and the same atoms of each slab alone, for up to three pairs of endings. The values are those of the pair with the highest work of separation less what its two cuts cost in the potential. Band edges are those of the unstrained bulk crystals in HSE06, plus any spin–orbit shift from r²SCAN in VASP, lined up by the atoms' potentials in each slab's middle, and followed to the interface along any field there.", "check_against_measurements": {"summary": "The valence offsets were compared with published measurements on 103 pairs, whatever face was measured, and the conduction offsets on 40, many of them derived from measured gaps. They were 0.91 and 0.93 eV off (root mean square). Half of the valence offsets were within 0.38 eV, but 19 missed by over 1 eV, and the worst by 3.9 eV. Sorted afterwards, those with a face that is said to be made neutral by a partly filled plane, or with a warning of a field, did no better than predicting no change, and those with a gap of over 6 eV were about 1.2 eV off. The work and the dipole are unchecked. About a fifth of the library was added after this comparison: most of its magnets, ordered alloys and semimetals, every crystal of over 24 atoms, and those with Pr, Nd or a noble gas.", "properties": {"valence offset": {"bar": "missed, with a mean error in a change of 0.92 eV, against a bar of 0.35 and 1.76 for predicting no change", "least_change_taken_as_resolved": "0.95 eV"}, "conduction offset": {"bar": "missed, with a mean error in a change of 0.70 eV, against a bar of 0.35 and 1.42 for predicting no change", "least_change_taken_as_resolved": "0.95 eV"}}}, "warnings": ["Nothing tests whether the two crystals would react, or whether this interface could be grown. Other faces, endings or oxygen contents can give very different values."], "caution": "Some of these results are doubtful; see the notes after them.", "substrate": {"formula": "Ba2ZnN2", "space_group": "I4/mmm", "lattice_lengths_A": [4.146, 4.146, 12.914], "face": "(101)", "cells_in_the_ending": 1, "outer_planes_before_relaxing": "Ba, N at 0.8 Å, Zn at 1.4 Å, N at 1.9 Å", "hse06_gap_eV": 1.18, "spin_orbit_coupling_included": true, "bare_ionisation_energy_eV": 1.94, "bare_electron_affinity_eV": 0.75}, "film": {"formula": "NaMgAs", "space_group": "P4/nmm", "lattice_lengths_A": [4.365, 4.365, 7.084], "face": "(101)", "cells_in_the_ending": 1, "outer_planes_before_relaxing": "Na, Mg at 0.5 Å, As₂ at 1.4 Å, Mg at 2.4 Å", "hse06_gap_eV": 1.76, "spin_orbit_coupling_included": true, "bare_ionisation_energy_eV": 3.82, "bare_electron_affinity_eV": 2.07}, "fit": "3 cells of NaMgAs(101) on 4 of Ba₂ZnN₂(101), with [10-1] along [010], in 112.5 Å² and 210 atoms; the film is strained by +3.6% and −0.4% in the plane and −0.2% along its normal", "values": {"valence_offset_eV": 0.39, "conduction_offset_eV": 0.96, "work_of_separation_J_per_m2": 1.05, "shortest_distance_across_A": 2.02, "interface_dipole_eV": 2.27, "alignment": "staggered (type II), with the lower conduction edge in Ba₂ZnN₂ and the higher valence edge in NaMgAs"}, "standard_errors": {}, "definitions": {"valence_offset_eV": "The film's valence edge less the substrate's.", "conduction_offset_eV": "The film's conduction edge less the substrate's.", "work_of_separation_J_per_m2": "The energy to part the interface into two relaxed slabs, with the film still strained.", "shortest_distance_across_A": "The shortest distance between an atom of the substrate and one of the film.", "interface_dipole_eV": "How far joining raises the film's levels against the substrate's, from where a common vacuum level puts them."}, "search": ["the learned potential PET-MAD, with D3's dispersion, relaxed 32 placings, and has a work of separation of 1.09 J/m² for this one", "Ba₂ZnN₂ ends, before relaxing and in one cell of its face, in Ba, N at 0.8 Å, Zn at 1.4 Å, N at 1.9 Å", "NaMgAs ends, before relaxing and in one cell of its face, in Na, Mg at 0.5 Å, As₂ at 1.4 Å, Mg at 2.4 Å"], "other_endings": [], "bonding": "shortest distance across 2.02 Å (Mg–N, the film's atom first); contacts within 1.17 times their covalent radii and 0.7 Å of both atoms' shortest: Mg–N 3.6 per nm² at 2.02–2.14 Å, Na–N 1.8 per nm² at 2.55–2.66 Å, Na–Zn 2.7 per nm² at 3.07–3.08 Å, As–Ba 7.1 per nm² at 3.12–3.86 Å, Mg–Ba 1.8 per nm² at 3.59–3.77 Å, Na–Ba 0.9 per nm² at 3.69 Å", "structure": {"cell_A": [[-8.292, 0.0, 0.0], [0.0, -13.563, 0.0], [0.0, 0.0, 53.76]], "symbols": "Ba N Zn N Ba Ba N Zn N Ba Ba N Zn N Ba Ba N Zn N Ba Ba N Zn N Ba Ba N Zn N Ba Ba N Zn N Ba Ba N Zn N Ba Ba N Zn N Ba Ba N Zn N Ba Ba N Zn N Ba Ba N Zn N Ba Ba N Zn N Ba Ba N Zn N Ba Ba N Zn N Ba Ba N Zn N Ba Ba N Zn N Ba Ba N Zn N Ba Ba N Zn N Ba Ba N Zn N Ba Ba N Zn N Ba Ba N Zn N Ba Ba N Zn N Ba Ba N Zn N Ba Na Mg As As Mg Na Na Mg As As Mg Na Na Mg As As Mg Na Na Mg As As Mg Na Na Mg As As Mg Na Na Mg As As Mg Na Na Mg As As Mg Na Na Mg As As Mg Na Na Mg As As Mg Na Na Mg As As Mg Na Na Mg As As Mg Na Na Mg As As Mg Na Na Mg As As Mg Na Na Mg As As Mg Na Na Mg As As Mg Na", "substrate_atoms": 120, "positions_from_the_learned_potential_A": [[-6.22, -4.29, 6.54], [-6.22, -2.06, 7.7], [-6.22, -0.26, 7.72], [-4.15, -5.22, 8.01], [-4.15, -2.78, 9.23], [-6.22, -5.84, 10.37], [-6.22, -3.48, 11.31], [-6.22, -1.71, 11.75], [-4.15, -6.76, 12.31], [-4.15, -4.26, 13.11], [-4.15, -0.44, 14.34], [-6.22, -4.72, 15.14], [-6.22, -2.98, 15.7], [-6.22, -1.24, 16.26], [-4.15, -5.52, 17.06], [-4.15, -1.7, 18.28], [-6.22, -5.98, 19.09], [-6.22, -4.25, 19.65], [-6.22, -2.51, 20.2], [-6.22, -0.01, 21.01], [-4.15, -2.97, 22.23], [-4.15, -0.47, 23.04], [-6.22, -5.51, 23.59], [-6.21, -3.79, 24.21], [-6.21, -1.3, 24.96], [-4.1, -4.13, 26.2], [-3.85, -1.76, 27.16], [-6.09, -6.97, 27.6], [-5.58, -5.46, 28.45], [-6.08, -2.29, 29.28], [-2.07, -4.29, 6.54], [-2.07, -2.06, 7.7], [-2.07, -0.26, 7.72], [-0.0, -5.22, 8.01], [-0.0, -2.78, 9.23], [-2.07, -5.84, 10.37], [-2.08, -3.48, 11.31], [-2.07, -1.71, 11.75], [0.0, -6.76, 12.31], [-8.29, -4.26, 13.11], [-0.0, -0.44, 14.34], [-2.07, -4.72, 15.14], [-2.07, -2.98, 15.7], [-2.07, -1.24, 16.26], [-8.29, -5.52, 17.06], [-0.0, -1.7, 18.28], [-2.07, -5.98, 19.09], [-2.07, -4.25, 19.65], [-2.07, -2.51, 20.2], [-2.07, -0.01, 21.01], [-0.0, -2.97, 22.23], [-0.0, -0.47, 23.04], [-2.07, -5.51, 23.59], [-2.02, -3.81, 24.25], [-2.01, -1.3, 24.98], [-8.2, -4.31, 26.24], [-8.01, -1.95, 27.14], [-2.03, -6.81, 27.49], [-2.05, -5.08, 28.09], [-1.72, -2.55, 28.96], [-4.14, -11.08, 6.54], [-4.14, -8.85, 7.7], [-4.15, -7.05, 7.72], [-2.07, -12.0, 8.01], [-2.07, -9.57, 9.23], [-4.15, -12.62, 10.37], [-4.15, -10.27, 11.31], [-4.15, -8.49, 11.75], [-2.07, -13.54, 12.31], [-2.07, -11.04, 13.11], [-2.07, -7.22, 14.34], [-4.15, -11.5, 15.14], [-4.15, -9.76, 15.7], [-4.15, -8.02, 16.26], [-2.07, -12.31, 17.06], [-2.07, -8.49, 18.28], [-4.15, -12.77, 19.09], [-4.15, -11.03, 19.65], [-4.15, -9.29, 20.2], [-4.15, -6.79, 21.01], [-2.07, -9.75, 22.23], [-2.07, -7.25, 23.04], [-4.15, -12.3, 23.59], [-4.21, -10.55, 24.08], [-4.18, -8.07, 24.89], [-2.19, -11.06, 26.05], [-2.15, -8.56, 27.02], [-4.11, -0.02, 27.61], [-4.38, -11.81, 28.05], [-4.14, -9.18, 28.82], [-8.29, -11.08, 6.54], [-8.29, -8.85, 7.7], [-8.29, -7.05, 7.72], [-6.22, -12.0, 8.01], [-6.22, -9.57, 9.23], [-0.0, -12.62, 10.37], [-0.0, -10.27, 11.31], [0.0, -8.49, 11.75], [-6.22, -13.54, 12.31], [-6.22, -11.04, 13.11], [-6.22, -7.22, 14.34], [-0.0, -11.5, 15.14], [-0.0, -9.76, 15.7], [-0.0, -8.02, 16.26], [-6.22, -12.31, 17.06], [-6.22, -8.49, 18.28], [-0.0, -12.77, 19.09], [0.0, -11.03, 19.65], [0.0, -9.29, 20.2], [-8.29, -6.79, 21.01], [-6.22, -9.75, 22.23], [-6.22, -7.25, 23.04], [0.0, -12.3, 23.59], [-0.06, -10.54, 24.07], [-8.29, -8.08, 24.87], [-6.28, -11.12, 26.11], [-6.34, -8.64, 26.91], [-8.2, -0.15, 27.48], [-0.29, -11.96, 27.57], [-0.04, -9.54, 28.56], [-0.49, -13.25, 47.22], [-3.72, -13.25, 46.99], [-2.45, -1.95, 46.48], [-6.15, -13.25, 46.02], [-4.92, -1.95, 45.31], [-8.27, -1.95, 44.72], [-2.76, -13.25, 43.8], [-6.01, -13.25, 43.4], [-4.74, -1.94, 42.61], [-0.18, -13.24, 42.37], [-7.19, -1.95, 41.57], [-2.24, -1.96, 41.07], [-4.98, -13.25, 40.21], [-0.02, -13.25, 39.71], [-7.03, -1.95, 38.91], [-2.47, -13.24, 38.66], [-1.18, -1.95, 37.86], [-4.52, -1.96, 37.36], [-7.26, -13.25, 36.5], [-2.31, -13.25, 36.0], [-1.07, -1.95, 35.23], [-4.75, -13.23, 35.01], [-3.58, -1.95, 34.22], [-6.91, -1.96, 33.48], [-1.27, -0.36, 32.68], [-4.78, -13.35, 32.33], [-3.5, -1.99, 31.59], [-7.18, -13.24, 31.18], [-3.71, -5.43, 29.19], [-0.88, -5.94, 30.16], [-0.49, -4.2, 47.22], [-3.72, -4.21, 46.99], [-2.45, -6.47, 46.48], [-6.15, -4.21, 46.02], [-4.92, -6.47, 45.31], [-8.27, -6.47, 44.72], [-2.76, -4.21, 43.8], [-6.01, -4.21, 43.4], [-4.74, -6.47, 42.61], [-0.18, -4.2, 42.37], [-7.19, -6.47, 41.57], [-2.24, -6.48, 41.07], [-4.98, -4.21, 40.21], [-0.02, -4.21, 39.71], [-7.03, -6.47, 38.91], [-2.47, -4.2, 38.66], [-1.18, -6.47, 37.86], [-4.52, -6.48, 37.36], [-7.26, -4.21, 36.5], [-2.31, -4.21, 36.0], [-1.1, -6.46, 35.22], [-4.77, -4.22, 35.02], [-3.6, -6.46, 34.22], [-6.9, -6.33, 33.65], [-1.52, -4.09, 32.91], [-4.86, -4.13, 32.33], [-3.54, -6.46, 31.54], [-7.37, -4.16, 31.57], [-6.19, -6.15, 30.39], [-1.95, -12.4, 29.39], [-0.49, -8.72, 47.22], [-3.72, -8.73, 46.99], [-2.45, -10.99, 46.48], [-6.15, -8.73, 46.02], [-4.92, -10.99, 45.31], [-8.27, -10.99, 44.72], [-2.76, -8.73, 43.8], [-6.01, -8.73, 43.4], [-4.74, -10.99, 42.61], [-0.18, -8.72, 42.37], [-7.19, -10.99, 41.57], [-2.24, -11.0, 41.07], [-4.98, -8.73, 40.21], [-0.02, -8.73, 39.71], [-7.03, -10.99, 38.91], [-2.47, -8.72, 38.66], [-1.18, -10.99, 37.86], [-4.52, -11.0, 37.36], [-7.26, -8.73, 36.5], [-2.31, -8.73, 36.0], [-0.98, -10.99, 35.2], [-4.75, -8.77, 34.97], [-3.39, -11.01, 34.12], [-6.58, -11.08, 33.92], [-1.27, -8.01, 32.72], [-4.8, -8.76, 32.3], [-3.43, -11.01, 31.51], [-7.12, -8.48, 31.24], [-5.41, -12.04, 29.8], [-0.48, -10.9, 31.98]], "relaxed_positions_A": [[-6.22, -4.29, 6.54], [-6.22, -2.06, 7.7], [-6.22, -0.26, 7.72], [-4.15, -5.22, 8.01], [-4.15, -2.78, 9.23], [-6.22, -5.84, 10.37], [-6.22, -3.48, 11.31], [-6.22, -1.71, 11.75], [-4.15, -6.76, 12.31], [-4.15, -4.26, 13.11], [-4.15, -0.44, 14.34], [-6.22, -4.72, 15.14], [-6.22, -2.98, 15.7], [-6.22, -1.24, 16.26], [-4.15, -5.52, 17.06], [-4.15, -1.7, 18.28], [-6.22, -5.98, 19.09], [-6.22, -4.25, 19.65], [-6.22, -2.51, 20.2], [-6.22, -0.01, 21.01], [-4.15, -2.97, 22.23], [-4.15, -0.47, 23.04], [-6.22, -5.51, 23.59], [-6.19, -3.8, 24.2], [-6.18, -1.31, 24.98], [-4.07, -4.14, 26.2], [-3.88, -1.72, 27.1], [-6.07, -6.97, 27.57], [-5.56, -5.44, 28.41], [-6.01, -2.21, 29.25], [-2.07, -4.29, 6.54], [-2.07, -2.06, 7.7], [-2.07, -0.26, 7.72], [-0.0, -5.22, 8.01], [-0.0, -2.78, 9.23], [-2.07, -5.84, 10.37], [-2.08, -3.48, 11.31], [-2.07, -1.71, 11.75], [0.0, -6.76, 12.31], [-8.29, -4.26, 13.11], [0.0, -0.44, 14.34], [-2.07, -4.72, 15.14], [-2.07, -2.98, 15.7], [-2.07, -1.24, 16.26], [-8.29, -5.52, 17.06], [0.0, -1.7, 18.28], [-2.07, -5.98, 19.09], [-2.07, -4.25, 19.65], [-2.07, -2.51, 20.2], [-2.07, -0.01, 21.01], [0.0, -2.97, 22.23], [0.0, -0.47, 23.04], [-2.07, -5.51, 23.59], [-2.01, -3.8, 24.22], [-1.99, -1.28, 25.01], [-8.17, -4.33, 26.3], [-7.99, -1.96, 27.14], [-2.0, -6.79, 27.52], [-2.04, -5.05, 28.11], [-1.61, -2.59, 29.08], [-4.14, -11.08, 6.54], [-4.14, -8.85, 7.7], [-4.15, -7.05, 7.72], [-2.07, -12.0, 8.01], [-2.07, -9.57, 9.23], [-4.15, -12.62, 10.37], [-4.15, -10.27, 11.31], [-4.15, -8.49, 11.75], [-2.07, -13.54, 12.31], [-2.07, -11.04, 13.11], [-2.07, -7.22, 14.34], [-4.15, -11.5, 15.14], [-4.15, -9.76, 15.7], [-4.15, -8.02, 16.26], [-2.07, -12.31, 17.06], [-2.07, -8.49, 18.28], [-4.15, -12.77, 19.09], [-4.15, -11.03, 19.65], [-4.15, -9.29, 20.2], [-4.15, -6.79, 21.01], [-2.07, -9.75, 22.23], [-2.07, -7.25, 23.04], [-4.15, -12.3, 23.59], [-4.21, -10.55, 24.07], [-4.17, -8.06, 24.9], [-2.19, -11.04, 26.06], [-2.08, -8.53, 27.04], [-4.09, 0.01, 27.59], [-4.33, -11.79, 28.05], [-4.1, -9.16, 28.84], [-8.29, -11.08, 6.54], [-8.29, -8.85, 7.7], [-8.29, -7.05, 7.72], [-6.22, -12.0, 8.01], [-6.22, -9.57, 9.23], [-0.0, -12.62, 10.37], [-0.0, -10.27, 11.31], [0.0, -8.49, 11.75], [-6.22, -13.54, 12.31], [-6.22, -11.04, 13.11], [-6.22, -7.22, 14.34], [0.0, -11.5, 15.14], [0.0, -9.76, 15.7], [0.0, -8.02, 16.26], [-6.22, -12.31, 17.06], [-6.22, -8.49, 18.28], [0.0, -12.77, 19.09], [0.0, -11.03, 19.65], [0.0, -9.29, 20.2], [-8.29, -6.79, 21.01], [-6.22, -9.75, 22.23], [-6.22, -7.25, 23.04], [0.0, -12.3, 23.59], [-0.04, -10.54, 24.06], [-8.28, -8.08, 24.88], [-6.27, -11.13, 26.09], [-6.29, -8.63, 26.89], [-8.2, -0.16, 27.46], [-0.28, -11.98, 27.51], [0.02, -9.57, 28.57], [-0.55, -13.23, 47.27], [-3.77, -13.23, 47.04], [-2.5, -1.93, 46.53], [-6.21, -13.23, 46.07], [-4.97, -1.93, 45.36], [-8.32, -1.93, 44.77], [-2.81, -13.23, 43.85], [-6.07, -13.23, 43.45], [-4.79, -1.93, 42.66], [-0.24, -13.22, 42.42], [-7.24, -1.93, 41.62], [-2.29, -1.94, 41.11], [-5.04, -13.23, 40.26], [-0.08, -13.23, 39.76], [-7.08, -1.93, 38.96], [-2.52, -13.22, 38.71], [-1.23, -1.93, 37.91], [-4.57, -1.94, 37.4], [-7.32, -13.23, 36.55], [-2.36, -13.23, 36.05], [-1.11, -1.93, 35.27], [-4.8, -13.21, 35.04], [-3.61, -1.94, 34.24], [-6.95, -1.98, 33.51], [-1.28, -0.34, 32.67], [-4.84, -13.33, 32.36], [-3.52, -1.95, 31.6], [-7.22, -13.19, 31.11], [-3.71, -5.42, 29.21], [-0.92, -6.05, 30.31], [-0.55, -4.18, 47.27], [-3.77, -4.19, 47.04], [-2.5, -6.45, 46.53], [-6.21, -4.19, 46.07], [-4.97, -6.45, 45.36], [-8.32, -6.45, 44.77], [-2.81, -4.19, 43.85], [-6.07, -4.19, 43.45], [-4.79, -6.45, 42.66], [-0.24, -4.18, 42.42], [-7.24, -6.45, 41.62], [-2.29, -6.46, 41.11], [-5.04, -4.19, 40.26], [-0.08, -4.19, 39.76], [-7.08, -6.45, 38.96], [-2.52, -4.18, 38.71], [-1.23, -6.45, 37.91], [-4.57, -6.46, 37.4], [-7.32, -4.19, 36.55], [-2.36, -4.19, 36.05], [-1.16, -6.44, 35.26], [-4.84, -4.19, 35.02], [-3.67, -6.43, 34.24], [-7.02, -6.3, 33.58], [-1.51, -4.07, 32.95], [-4.91, -4.1, 32.32], [-3.61, -6.46, 31.55], [-7.41, -4.08, 31.46], [-6.23, -6.09, 30.34], [-1.89, -12.45, 29.44], [-0.55, -8.7, 47.27], [-3.77, -8.71, 47.04], [-2.5, -10.97, 46.53], [-6.21, -8.71, 46.07], [-4.97, -10.97, 45.36], [-8.32, -10.97, 44.77], [-2.81, -8.71, 43.85], [-6.07, -8.71, 43.45], [-4.79, -10.97, 42.66], [-0.24, -8.7, 42.42], [-7.24, -10.97, 41.62], [-2.29, -10.98, 41.11], [-5.04, -8.71, 40.26], [-0.08, -8.71, 39.76], [-7.08, -10.98, 38.96], [-2.52, -8.7, 38.71], [-1.23, -10.97, 37.91], [-4.57, -10.98, 37.4], [-7.32, -8.71, 36.55], [-2.36, -8.71, 36.05], [-1.03, -10.96, 35.23], [-4.8, -8.76, 34.99], [-3.44, -10.99, 34.15], [-6.62, -11.07, 34.03], [-1.43, -8.17, 32.82], [-4.92, -8.75, 32.31], [-3.46, -10.98, 31.53], [-7.26, -8.37, 31.26], [-5.32, -12.04, 29.82], [-0.45, -10.88, 31.98]], "largest_force_eV_per_A": 0.067}, "notes_on_the_results": {"known_limit": "The crystals have begun to react or mix, which the values include, where atoms have lost at least half of their shortest bonds to their own crystal and are bonded to the other: 1 Mg of NaMgAs (from As to N). Our DFT code often warns that a k-mesh, which is shifted off Γ, lacks the crystal's symmetry. For 107 bulk crystals with that warning, the HSE06 gaps were within 0.1 eV of VASP's. Its effect on the slabs is untested.", "warnings": ["The interface has rearranged, moving an atom of Na in NaMgAs by 6.1 Å. The work includes that, and another search could end elsewhere."]}, "run_times": ["structure search with the learned potential PET-MAD and D3 (210 atoms): 656 s on 16 vCPUs (AMD EPYC).", "r²SCAN+rVV10 potentials and edges of a bulk crystal in our DFT code, 2 runs (5 to 6 atoms): 4 to 5 s each on 16 vCPUs (AMD EPYC).", "HSE06 band edges of a bulk crystal in our DFT code, 2 runs (5 to 6 atoms): 9 to 12 s each on 16 vCPUs (AMD EPYC, Intel Xeon).", "r²SCAN+rVV10 relaxation of a slab in our DFT code (210 atoms): 1,971 s on 16 vCPUs (AMD EPYC).", "r²SCAN+rVV10 single point of a slab in our DFT code, 3 runs (90 to 210 atoms): 150 to 748 s each on 16 vCPUs (AMD EPYC, Intel Xeon).", "r²SCAN+rVV10 relaxation of a slab in our DFT code, 2 runs (90 to 120 atoms): 38 to 100 s each on 16 vCPUs (AMD EPYC)."]}